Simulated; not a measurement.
{"series": "Paramagnetic pairs with Hf on a site of Al in α-Al₂O₃, at the charge +2", "what_changes": "its partner (a small v is a vacancy)", "about": "These values are gathered from the members' own records, and the series may have further members that aren't given here. A pair of members is compared in the methods that have both. The methods disagree on it if two put it in opposite orders, each by more than any stated margin, and it's otherwise too close to tell if one is within that margin. Signs are counted likewise. A percentage is null where the mean size is within the margin. Agreement between methods doesn't show that they're right.", "quantities": [{"quantity": "the principal hyperfine coupling of ²⁷Al, for the shell and along the axis where it's largest in HSE06, in MHz", "methods_and_checks": ["These are calculated by DFT in VASP, in HSE06, a dielectric-dependent PBE0, r²SCAN and PBEsol, all at HSE06's static structure, with no spin–orbit coupling. Even in the hybrids, a small isotropic part can be off by tens of per cent or more for that reason, as each record's tests on radicals show. Each cell has one k-point. For the same spin density a coupling goes as 1/S. Against measured couplings, HSE06's median error in size was 7% for nuclei other than transition-metal guests' own, which passed our check, and 39% for those, which missed it: d³ and d⁵ ions were too small, and the d⁷ and d⁸ ions of Co, Ni and Cu too large."], "members": [{"member": "Ca_Al, S = 1", "HSE06": -12.4, "DD-PBE0": -13.8, "r²SCAN": -9.68, "PBEsol": -7.61}, {"member": "La_Al, S = 1/2", "HSE06": -20.6, "DD-PBE0": -22.8, "r²SCAN": -16.2, "PBEsol": -12.9}, {"member": "O_i, S = 1/2", "HSE06": -25.5, "DD-PBE0": -27.5, "r²SCAN": -22.0, "PBEsol": -18.4}, {"member": "v_Al, S = 2", "note": "another state is close", "HSE06": -9.64, "DD-PBE0": -9.93, "r²SCAN": -9.11, "PBEsol": -8.12}], "agreement": {"margin": 1.0, "all methods": {"on_each_member's_sign": {"agree": 4, "disagree": 0}, "on_each_pair's_order": {"agree": 5, "disagree": 0, "too_close_to_tell": 1}}, "DD-PBE0 against HSE06": {"on_each_member's_sign": {"agree": 4, "disagree": 0}, "on_each_pair's_order": {"agree": 6, "disagree": 0}, "mean_difference": -1.47, "mean_absolute_difference_as_percent_of_the_mean_size": 8.6, "mean_absolute_difference_in_changes_between_members_as_percent_of_their_mean_size": 11.3}, "r²SCAN against HSE06": {"on_each_member's_sign": {"agree": 4, "disagree": 0}, "on_each_pair's_order": {"agree": 5, "disagree": 0, "too_close_to_tell": 1}, "mean_difference": 2.79, "mean_absolute_difference_as_percent_of_the_mean_size": 16.4, "mean_absolute_difference_in_changes_between_members_as_percent_of_their_mean_size": 22.2}, "PBEsol against HSE06": {"on_each_member's_sign": {"agree": 4, "disagree": 0}, "on_each_pair's_order": {"agree": 5, "disagree": 0, "too_close_to_tell": 1}, "mean_difference": 5.28, "mean_absolute_difference_as_percent_of_the_mean_size": 31.0, "mean_absolute_difference_in_changes_between_members_as_percent_of_their_mean_size": 37.4}}}, {"quantity": "the principal hyperfine coupling of ¹⁷O, for the shell and along the axis where it's largest in HSE06, in MHz", "methods_and_checks": ["These are calculated by DFT in VASP, in HSE06, a dielectric-dependent PBE0, r²SCAN and PBEsol, all at HSE06's static structure, with no spin–orbit coupling. Even in the hybrids, a small isotropic part can be off by tens of per cent or more for that reason, as each record's tests on radicals show. Each cell has one k-point. For the same spin density a coupling goes as 1/S. Against measured couplings, HSE06's median error in size was 7% for nuclei other than transition-metal guests' own, which passed our check, and 39% for those, which missed it: d³ and d⁵ ions were too small, and the d⁷ and d⁸ ions of Co, Ni and Cu too large."], "members": [{"member": "Ca_Al, S = 1", "HSE06": -114.0, "DD-PBE0": -121.0, "r²SCAN": -117.0, "PBEsol": -83.2}, {"member": "La_Al, S = 1/2", "HSE06": -232.0, "DD-PBE0": -248.0, "r²SCAN": -229.0, "PBEsol": -162.0}, {"member": "O_i, S = 1/2", "HSE06": -234.0, "DD-PBE0": -252.0, "r²SCAN": -233.0, "PBEsol": -173.0}, {"member": "v_Al, S = 2", "note": "another state is close", "HSE06": -75.1, "DD-PBE0": -78.8, "r²SCAN": -81.3, "PBEsol": -53.8}], "agreement": {"margin": 1.0, "all methods": {"on_each_member's_sign": {"agree": 4, "disagree": 0}, "on_each_pair's_order": {"agree": 6, "disagree": 0}}, "DD-PBE0 against HSE06": {"on_each_member's_sign": {"agree": 4, "disagree": 0}, "on_each_pair's_order": {"agree": 6, "disagree": 0}, "mean_difference": -11.2, "mean_absolute_difference_as_percent_of_the_mean_size": 6.8, "mean_absolute_difference_in_changes_between_members_as_percent_of_their_mean_size": 8.7}, "r²SCAN against HSE06": {"on_each_member's_sign": {"agree": 4, "disagree": 0}, "on_each_pair's_order": {"agree": 6, "disagree": 0}, "mean_difference": -1.3, "mean_absolute_difference_as_percent_of_the_mean_size": 2.0, "mean_absolute_difference_in_changes_between_members_as_percent_of_their_mean_size": 5.3}, "PBEsol against HSE06": {"on_each_member's_sign": {"agree": 4, "disagree": 0}, "on_each_pair's_order": {"agree": 6, "disagree": 0}, "mean_difference": 45.8, "mean_absolute_difference_as_percent_of_the_mean_size": 27.9, "mean_absolute_difference_in_changes_between_members_as_percent_of_their_mean_size": 29.6}}}]}